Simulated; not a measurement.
{"material": "I-42d SiO₂(001) on F-43m BAs(110)", "family": "junctions of semiconductors and insulators", "design": {"substrate": "BAs", "film": "SiO2 I-42d", "fit": 1}, "method": "One abrupt interface between two stoichiometric slabs in vacuum, at 0 K, with the film strained to the substrate. Indices are on the axes of each space group's standard setting. Each crystal was relaxed beforehand in r²SCAN+rVV10 in VASP. The learned potential PET-MAD ranked its faces and endings, and with D3 chose the arrangement, and but for magnetic metals and some other magnets set the film's thinning and inner displacements and each slab's far face, which DFT holds as they are. r²SCAN+rVV10 in our DFT code (PAW, 480 eV, dipole correction) relaxed up to 6 Å on each side of the interface, and the same atoms of each slab alone, for up to three pairs of endings. The values are those of the pair with the highest work of separation less the cost of its two cuts, which is the potential's less what the bare slabs gain in DFT. That pair's bare film is then compared, by its shape, with a table, made once beforehand, of the substrates that this library's calculations relaxed for the same cut of its face. Here the most like of them lies clearly above the lowest in a cell that tiles this one, of those with no more paired anions. So the film is also started from that lowest slab, strained to fit, and relaxed and run in the same way as the search's. It ends 0.66 J/m² lower, so the work of separation, the film's bare levels and the dipole are that film's. The field that carries the film's band edges to the interface in the joined cell is still fitted with the search's own film. Band edges are those of the unstrained bulk crystals in HSE06, plus any spin–orbit shift, lined up by the atoms' potentials in each slab's middle, and followed to the interface along any field there. The spin–orbit shifts of BAs are from r²SCAN in VASP.", "check_against_measurements": {"summary": "The valence offsets were compared with published measurements on 103 pairs, whatever face was measured, and the conduction offsets on 40, many of them derived from measured gaps. They were 0.91 and 0.93 eV off (root mean square). Half of the valence offsets were within 0.38 eV, but 19 missed by over 1 eV, and the worst by 3.9 eV. Sorted afterwards, those with a face that is said to be made neutral by a partly filled plane, or with a warning of a field, did no better than predicting no change, and those with a gap of over 6 eV were about 1.2 eV off. The work and the dipole are unchecked. About a fifth of the library was added after this comparison: most of its magnets, ordered alloys and semimetals, every crystal of over 24 atoms, and those with Pr, Nd or a noble gas.", "properties": {"valence offset": {"bar": "missed, with a mean error in a change of 0.92 eV, against a bar of 0.35 and 1.76 for predicting no change", "least_change_taken_as_resolved": "0.95 eV"}, "conduction offset": {"bar": "missed, with a mean error in a change of 0.70 eV, against a bar of 0.35 and 1.42 for predicting no change", "least_change_taken_as_resolved": "0.95 eV"}}}, "known_limit": "Our DFT code often warns that a k-mesh, which is shifted off Γ, lacks the crystal's symmetry. For 107 bulk crystals with that warning, the HSE06 gaps were within 0.1 eV of VASP's. Its effect on the slabs is untested.", "warnings": ["Nothing tests how far the two crystals would react in time, or whether this interface could be grown. Other faces, endings or oxygen contents can give very different values."], "caution": "Some of these results are doubtful; see the notes after them.", "substrate": {"formula": "BAs", "space_group": "F-43m", "lattice_lengths_A": [4.78, 4.78, 4.78], "face": "(110)", "cells_in_the_ending": 1, "outer_planes_before_relaxing": "BAs, BAs at 1.7 Å", "on_the_relaxed_bare_face": "each element's outermost atom lies at a depth of 0.0 Å for As and 0.5 Å for B", "hse06_gap_eV": 1.75, "r2scan_rvv10_gap_without_spin_orbit_coupling_eV": 1.34, "spin_orbit_coupling_included": true, "bare_ionisation_energy_eV": 5.45, "bare_electron_affinity_eV": 3.7}, "film": {"formula": "SiO2", "space_group": "I-42d", "lattice_lengths_A": [4.886, 4.886, 7.298], "face": "(001)", "cells_in_the_ending": 1, "outer_planes_before_relaxing": "O, Si at 0.9 Å, O₂ at 1.8 Å, Si at 2.7 Å (the cut goes through a plane of O₂, and leaves it partly filled, with O)", "on_the_relaxed_bare_face": "each element's outermost atom lies at a depth of 0.0 Å for O and 1.1 Å for Si", "note": "The lattice lengths are the unstrained crystal's, and the bare levels the strained film's.", "hse06_gap_eV": 7.83, "r2scan_rvv10_gap_without_spin_orbit_coupling_eV": 6.53, "spin_orbit_coupling_included": false, "bare_ionisation_energy_eV": 9.77, "bare_electron_affinity_eV": 1.94}, "fit": "2 cells of SiO₂(001) on 3 of BAs(110), with [010] along [001], in 48.5 Å² and 144 atoms; the film is strained by +3.8% and −2.1% in the plane and −0.5% along its normal", "values": {"valence_offset_eV": -4.44, "conduction_offset_eV": 1.63, "work_of_separation_J_per_m2": 0.95, "shortest_distance_across_A": 1.43, "interface_dipole_eV": -0.13, "alignment": "straddling (type I), with the lower conduction edge in BAs and the higher valence edge in BAs"}, "standard_errors": {}, "definitions": {"valence_offset_eV": "The film's valence edge less the substrate's.", "conduction_offset_eV": "The film's conduction edge less the substrate's.", "work_of_separation_J_per_m2": "The energy to part the interface into two relaxed slabs, with the film still strained.", "shortest_distance_across_A": "The shortest distance between an atom of the substrate and one of the film.", "interface_dipole_eV": "How far joining raises the film's levels against the substrate's, from where a common vacuum level puts them."}, "search": ["the learned potential PET-MAD, with D3's dispersion, relaxed 32 placings, and has a work of separation of 1.84 J/m² for this one, against its own bare slabs", "BAs ends, before relaxing and in one cell of its face, in BAs, BAs at 1.7 Å", "SiO₂ ends, before relaxing and in one cell of its face, in O, Si at 0.9 Å, O₂ at 1.8 Å, Si at 2.7 Å (the cut goes through a plane of O₂, and leaves it partly filled, with O)"], "other_endings": [], "bonding": "shortest distance across 1.43 Å (O–B, the film's atom first); contacts within 1.17 times their covalent radii and 0.7 Å of both atoms' shortest: O–B 4.1 per nm² at 1.43 Å, Si–As 4.1 per nm² at 2.41–2.46 Å", "structure": {"cell_A": [[0.0, 4.78, 0.0], [-10.141, 0.0, 0.0], [0.0, 0.0, 56.0]], "symbols": "B As B As B As B As B As B As B As B As B As B As B As B As B As B As B As B As B As B As B As B As B As B As B As B As B As B As B As B As B As B As B As B As B As B As B As B As B As B As B As B As B As B As O Si O O Si O O Si O O Si O O Si O O Si O O Si O O Si O O Si O O Si O O Si O O Si O O Si O O Si O O Si O O Si O O Si O O Si O O Si O O Si O", "substrate_atoms": 84, "positions_from_the_learned_potential_A": [[-5.07, 2.12, 8.13], [-6.76, 1.12, 7.6], [-6.76, 4.78, 9.42], [-5.07, 3.61, 9.44], [-5.07, 2.38, 11.14], [-6.76, 1.19, 11.13], [-6.76, 0.0, 12.82], [-5.07, 3.59, 12.82], [-5.07, 2.39, 14.51], [-6.76, 1.2, 14.51], [-6.76, 0.0, 16.2], [-5.07, 3.59, 16.2], [-5.07, 2.39, 17.89], [-6.76, 1.2, 17.89], [-6.76, 4.78, 19.58], [-5.07, 3.59, 19.58], [-5.07, 2.39, 21.27], [-6.76, 1.2, 21.27], [-6.76, 0.0, 22.96], [-5.07, 3.59, 22.96], [-5.07, 2.39, 24.65], [-6.76, 1.2, 24.65], [-6.78, 4.78, 26.34], [-5.08, 3.58, 26.32], [-5.11, 2.35, 27.96], [-6.78, 1.16, 28.03], [-6.66, 0.07, 29.88], [-5.02, 3.48, 29.66], [-1.69, 2.12, 8.13], [-3.38, 1.12, 7.6], [-3.38, 4.78, 9.42], [-1.69, 3.61, 9.44], [-1.69, 2.38, 11.14], [-3.38, 1.19, 11.13], [-3.38, 0.0, 12.82], [-1.69, 3.59, 12.82], [-1.69, 2.39, 14.51], [-3.38, 1.2, 14.51], [-3.38, 0.0, 16.2], [-1.69, 3.59, 16.2], [-1.69, 2.39, 17.89], [-3.38, 1.2, 17.89], [-3.38, 4.78, 19.58], [-1.69, 3.59, 19.58], [-1.69, 2.39, 21.27], [-3.38, 1.2, 21.27], [-3.38, 0.0, 22.96], [-1.69, 3.59, 22.96], [-1.69, 2.39, 24.65], [-3.38, 1.2, 24.65], [-3.38, 4.77, 26.32], [-1.69, 3.58, 26.34], [-1.67, 2.4, 28.04], [-3.38, 1.21, 28.01], [-3.31, 4.5, 29.35], [-1.67, 3.57, 29.78], [-8.45, 2.12, 8.13], [-0.0, 1.12, 7.6], [-0.0, 4.78, 9.42], [-8.45, 3.61, 9.44], [-8.45, 2.38, 11.14], [-10.14, 1.19, 11.13], [0.0, 0.0, 12.82], [-8.45, 3.59, 12.82], [-8.45, 2.39, 14.51], [0.0, 1.2, 14.51], [0.0, 0.0, 16.2], [-8.45, 3.59, 16.2], [-8.45, 2.39, 17.89], [0.0, 1.2, 17.89], [0.0, 4.78, 19.58], [-8.45, 3.59, 19.58], [-8.45, 2.39, 21.27], [0.0, 1.2, 21.27], [0.0, 0.0, 22.96], [-8.45, 3.59, 22.96], [-8.45, 2.39, 24.65], [0.0, 1.2, 24.65], [-10.13, 0.0, 26.33], [-8.45, 3.58, 26.35], [-8.44, 2.42, 28.08], [-10.13, 1.21, 27.99], [-0.05, 0.12, 29.74], [-8.46, 3.6, 29.83], [-6.12, 0.12, 48.4], [-5.04, 4.35, 47.51], [-4.79, 2.83, 47.13], [-9.09, 0.41, 46.58], [-9.39, 1.86, 45.93], [-8.07, 2.46, 45.23], [-5.54, 1.65, 44.9], [-6.9, 2.11, 44.16], [-7.5, 0.98, 43.2], [-6.49, 3.37, 43.26], [-6.99, 4.54, 42.27], [-5.73, 0.26, 41.39], [-8.26, 4.04, 41.4], [-4.46, 4.54, 40.52], [-4.99, 3.34, 39.58], [-9.0, 0.95, 39.58], [-9.53, 2.15, 38.64], [-8.26, 2.65, 37.76], [-5.73, 1.65, 37.77], [-7.0, 2.15, 36.89], [-7.52, 0.98, 35.93], [-6.41, 3.36, 36.0], [-6.99, 4.52, 35.06], [-5.76, 0.24, 34.12], [-8.28, 3.94, 34.28], [-4.57, 4.39, 33.23], [-5.22, 3.01, 32.63], [-8.73, 1.04, 32.64], [-9.34, 2.11, 31.56], [-6.48, 1.04, 30.93], [-1.05, 0.12, 48.4], [-10.11, 4.35, 47.51], [-9.86, 2.83, 47.13], [-4.02, 0.41, 46.58], [-4.32, 1.86, 45.93], [-3.0, 2.46, 45.23], [-0.47, 1.65, 44.9], [-1.83, 2.11, 44.16], [-2.43, 0.98, 43.2], [-1.42, 3.37, 43.26], [-1.92, 4.54, 42.27], [-0.66, 0.26, 41.39], [-3.19, 4.04, 41.4], [-9.53, 4.54, 40.52], [-10.06, 3.34, 39.58], [-3.93, 0.95, 39.58], [-4.46, 2.15, 38.64], [-3.19, 2.65, 37.76], [-0.66, 1.65, 37.77], [-1.92, 2.15, 36.89], [-2.46, 0.94, 35.95], [-1.44, 3.32, 35.89], [-1.95, 4.55, 34.98], [-0.66, 0.28, 34.14], [-3.2, 4.1, 34.03], [-9.47, 4.55, 33.37], [-9.99, 3.33, 32.43], [-4.2, 0.7, 32.04], [-5.17, 1.89, 31.46], [-0.2, 1.11, 30.77]], "relaxed_positions_A": [[-5.07, 2.12, 8.13], [-6.76, 1.12, 7.6], [-6.76, 4.78, 9.42], [-5.07, 3.61, 9.44], [-5.07, 2.38, 11.14], [-6.76, 1.19, 11.13], [-6.76, 0.0, 12.82], [-5.07, 3.59, 12.82], [-5.07, 2.39, 14.51], [-6.76, 1.2, 14.51], [-6.76, 0.0, 16.2], [-5.07, 3.59, 16.2], [-5.07, 2.39, 17.89], [-6.76, 1.2, 17.89], [-6.76, 4.78, 19.58], [-5.07, 3.59, 19.58], [-5.07, 2.39, 21.27], [-6.76, 1.2, 21.27], [-6.76, 0.0, 22.96], [-5.07, 3.59, 22.96], [-5.07, 2.39, 24.65], [-6.76, 1.2, 24.65], [-6.77, 4.77, 26.33], [-5.08, 3.58, 26.32], [-5.11, 2.34, 27.96], [-6.78, 1.16, 28.04], [-6.67, 0.08, 29.89], [-5.02, 3.48, 29.66], [-1.69, 2.12, 8.13], [-3.38, 1.12, 7.6], [-3.38, 4.78, 9.42], [-1.69, 3.61, 9.44], [-1.69, 2.38, 11.14], [-3.38, 1.19, 11.13], [-3.38, 0.0, 12.82], [-1.69, 3.59, 12.82], [-1.69, 2.39, 14.51], [-3.38, 1.2, 14.51], [-3.38, 0.0, 16.2], [-1.69, 3.59, 16.2], [-1.69, 2.39, 17.89], [-3.38, 1.2, 17.89], [-3.38, 4.78, 19.58], [-1.69, 3.59, 19.58], [-1.69, 2.39, 21.27], [-3.38, 1.2, 21.27], [-3.38, 0.0, 22.96], [-1.69, 3.59, 22.96], [-1.69, 2.39, 24.65], [-3.38, 1.2, 24.65], [-3.38, 4.76, 26.32], [-1.68, 3.59, 26.35], [-1.69, 2.42, 28.06], [-3.37, 1.22, 28.01], [-3.31, 4.51, 29.35], [-1.7, 3.54, 29.89], [-8.45, 2.12, 8.13], [-0.0, 1.12, 7.6], [-0.0, 4.78, 9.42], [-8.45, 3.61, 9.44], [-8.45, 2.38, 11.14], [-10.14, 1.19, 11.13], [0.0, 0.0, 12.82], [-8.45, 3.59, 12.82], [-8.45, 2.39, 14.51], [0.0, 1.2, 14.51], [0.0, 0.0, 16.2], [-8.45, 3.59, 16.2], [-8.45, 2.39, 17.89], [0.0, 1.2, 17.89], [0.0, 4.78, 19.58], [-8.45, 3.59, 19.58], [-8.45, 2.39, 21.27], [0.0, 1.2, 21.27], [0.0, 0.0, 22.96], [-8.45, 3.59, 22.96], [-8.45, 2.39, 24.65], [0.0, 1.2, 24.65], [-10.14, 0.01, 26.34], [-8.45, 3.58, 26.36], [-8.44, 2.42, 28.08], [-10.14, 1.21, 28.02], [-0.08, 0.12, 29.77], [-8.46, 3.61, 29.85], [-6.11, 0.11, 48.41], [-5.02, 4.34, 47.51], [-4.77, 2.82, 47.14], [-9.07, 0.4, 46.58], [-9.37, 1.85, 45.93], [-8.05, 2.45, 45.23], [-5.53, 1.64, 44.9], [-6.88, 2.1, 44.17], [-7.48, 0.97, 43.2], [-6.47, 3.36, 43.26], [-6.98, 4.53, 42.28], [-5.71, 0.25, 41.4], [-8.24, 4.03, 41.4], [-4.44, 4.53, 40.52], [-4.97, 3.33, 39.59], [-8.98, 0.94, 39.58], [-9.51, 2.14, 38.65], [-8.24, 2.64, 37.77], [-5.71, 1.64, 37.77], [-6.98, 2.14, 36.89], [-7.5, 0.97, 35.94], [-6.39, 3.36, 36.03], [-6.96, 4.51, 35.06], [-5.73, 0.22, 34.13], [-8.26, 3.92, 34.3], [-4.54, 4.37, 33.22], [-5.19, 2.98, 32.65], [-8.7, 1.03, 32.67], [-9.32, 2.1, 31.58], [-6.47, 1.04, 30.94], [-1.04, 0.11, 48.41], [-10.09, 4.34, 47.51], [-9.84, 2.82, 47.14], [-4.0, 0.4, 46.58], [-4.3, 1.85, 45.93], [-2.98, 2.45, 45.23], [-0.45, 1.64, 44.9], [-1.81, 2.1, 44.17], [-2.41, 0.97, 43.2], [-1.4, 3.36, 43.26], [-1.9, 4.53, 42.28], [-0.64, 0.25, 41.4], [-3.17, 4.03, 41.4], [-9.51, 4.53, 40.52], [-10.04, 3.33, 39.59], [-3.91, 0.94, 39.58], [-4.44, 2.14, 38.65], [-3.17, 2.64, 37.77], [-0.64, 1.64, 37.77], [-1.91, 2.14, 36.89], [-2.45, 0.93, 35.97], [-1.42, 3.31, 35.91], [-1.93, 4.54, 34.99], [-0.63, 0.28, 34.16], [-3.17, 4.09, 34.03], [-9.44, 4.54, 33.38], [-9.96, 3.31, 32.46], [-4.19, 0.67, 32.03], [-5.14, 1.87, 31.45], [-0.19, 1.11, 30.8]], "largest_force_eV_per_A": 0.041}, "notes_on_the_results": {"warnings": ["SiO₂'s bare levels, and so the dipole, are those of its partly filled plane, and may be far from a real surface's. So may the line-up, where the crystals hardly bond.", "Alone, the slab of SiO₂ has rearranged, moving an atom of O by 2.6 Å. Its bare levels are that slab's, and the work is measured against it.", "The joined cell is the search's own, and wasn't started again from the lower bare film, so it may not be the lowest. A lower one would have a higher work, and could have another line-up and dipole.", "The comparison with measurements had each search's own bare slabs and joined cell, so it doesn't test a work that is found this way."]}, "run_times": ["structure search with the learned potential PET-MAD and D3 (144 atoms): 246 s on 16 vCPUs (Intel Xeon).", "r²SCAN+rVV10 potentials and edges of a bulk crystal in our DFT code, 2 runs (2 to 6 atoms): 4 to 6 s each on 16 vCPUs (AMD EPYC).", "HSE06 band edges of a bulk crystal in our DFT code, 2 runs (2 to 6 atoms): 8 s each on 16 vCPUs (AMD EPYC, Intel Xeon).", "r²SCAN+rVV10 relaxation of a slab in our DFT code, 3 runs (60 to 144 atoms): 73 to 283 s each on 16 vCPUs (AMD EPYC).", "r²SCAN+rVV10 single point of a slab in our DFT code, 3 runs (60 to 144 atoms): 19 to 105 s each on 16 vCPUs (AMD EPYC).", "r²SCAN+rVV10 relaxation of the film that starts from the table's slab in our DFT code (60 atoms): 64 s on 16 vCPUs (Intel Xeon).", "r²SCAN+rVV10 single point of the film that starts from the table's slab in our DFT code (60 atoms): 38 s on 16 vCPUs (Intel Xeon).", "HSE06 band edges of BAs, at listed points and over the zone, in our DFT code (2 atoms): 9 s on 16 vCPUs (AMD EPYC).", "HSE06 band edges of SiO₂, at listed points and over the zone, in our DFT code (6 atoms): 9 s on 16 vCPUs (AMD EPYC)."]}